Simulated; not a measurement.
{"series": "The ideal strength of zinc-blende crystals in shear on (1 1 1) along [1 -1 0]", "what_changes": "the crystal", "about": "These values are gathered from the members' own records, and the series may have further members that aren't given here. A pair of members is compared in the methods that have both. The methods disagree on it if two put it in opposite orders, each by more than any stated margin, and it's otherwise too close to tell if one is within that margin. Signs are counted likewise. A percentage is null where the mean size is within the margin. Agreement between methods doesn't show that they're right.", "quantities": [{"quantity": "the peak stress, in GPa", "methods_and_checks": ["The ideal strength is the first peak of the true stress against the engineering strain, along a path that keeps the cell's periodicity and the symmetry that the load leaves. It is an upper bound for a crystal with no defects, and real ones usually fail far below it. Each functional followed its own path in VASP 6.6.1 (a patched build), but any value of HSE06's is an estimate from a single point. On the cases calculated so far, the main method missed its check against published measurements, most of them taken from abstracts or at second hand: a crystal's lowest limit in shear differed from the stress at an indenter's first pop-in by 38% (1.9 GPa) at the median of 22 crystals, and was the higher in 12, and the order was right in 83% of the pairs whose measurements differ by over 30%."], "members": [{"member": "zinc-blende BeSe", "r2SCAN": 10.5, "PBEsol": 9.55, "RPBE": 9.64, "HSE06": 10.6}, {"member": "zinc-blende BeTe", "r2SCAN": 7.88, "PBEsol": 7.03, "RPBE": 7.27, "HSE06": 8.12}, {"member": "zinc-blende BN", "r2SCAN": 75.5, "PBEsol": 74.6, "RPBE": 70.2, "HSE06": 80.0}, {"member": "zinc-blende BP", "r2SCAN": 30.5, "PBEsol": 26.8, "RPBE": 27.3, "HSE06": 32.5}, {"member": "zinc-blende BAs", "r2SCAN": 22.7, "PBEsol": 20.1, "RPBE": 20.0, "HSE06": 24.2}, {"member": "zinc-blende AlN", "r2SCAN": 15.0, "PBEsol": 12.1, "RPBE": 13.7, "HSE06": 14.3}, {"member": "zinc-blende AlP", "r2SCAN": 8.93, "PBEsol": 6.55, "RPBE": 7.73, "HSE06": 8.7}, {"member": "zinc-blende AlAs", "r2SCAN": 7.64, "PBEsol": 5.56, "RPBE": 6.41, "HSE06": 7.57}, {"member": "zinc-blende AlSb", "note": "HSE06's estimate is rough, since on its coarser k-mesh the same estimate of r²SCAN's own stress is 8% off.", "r2SCAN": 5.16, "PBEsol": 3.79, "RPBE": 4.44, "HSE06": 5.44}, {"member": "zinc-blende SiC", "r2SCAN": 35.7, "PBEsol": 29.3, "RPBE": 30.6, "HSE06": 35.0}, {"member": "zinc-blende CuI", "note": "The peak is far out, so a distortion that the path forbids may well set in much earlier.", "r2SCAN": 2.68, "PBEsol": 2.78, "RPBE": 2.24, "HSE06": 2.54}, {"member": "zinc-blende ZnS", "r2SCAN": 6.13, "PBEsol": 5.72, "RPBE": 5.73, "HSE06": 6.14}, {"member": "zinc-blende ZnSe", "r2SCAN": 5.12, "PBEsol": 4.65, "RPBE": 4.63, "HSE06": 5.16}, {"member": "zinc-blende ZnTe", "note": "The peak is far out, so a distortion that the path forbids may well set in much earlier.", "r2SCAN": 4.25, "PBEsol": 3.72, "RPBE": 3.72, "HSE06": 4.23}, {"member": "zinc-blende GaN", "r2SCAN": 18.2, "PBEsol": 16.6, "RPBE": 16.4, "HSE06": 18.3}, {"member": "zinc-blende GaP", "note": "HSE06's estimate is rough, since on its coarser k-mesh the same estimate of r²SCAN's own stress is 7% off.", "r2SCAN": 9.54, "PBEsol": 7.76, "RPBE": 8.13, "HSE06": 10.3}, {"member": "zinc-blende GaAs", "note": "HSE06's estimate is rough, since on its coarser k-mesh the same estimate of r²SCAN's own stress is 10% off.", "r2SCAN": 7.37, "PBEsol": 5.85, "RPBE": 6.06, "HSE06": 7.62}, {"member": "zinc-blende GaSb", "note": "HSE06's estimate is rough, since on its coarser k-mesh the same estimate of r²SCAN's own stress is 16% off.", "r2SCAN": 4.77, "PBEsol": 3.72, "RPBE": 3.94, "HSE06": 5.24}, {"member": "zinc-blende CdS", "r2SCAN": 2.29, "PBEsol": 2.4, "RPBE": 2.87, "HSE06": 2.85}, {"member": "zinc-blende CdSe", "r2SCAN": 2.15, "PBEsol": 2.15, "RPBE": 2.51, "HSE06": 2.59}, {"member": "zinc-blende CdTe", "note": "HSE06's estimate is rough, since on its coarser k-mesh the same estimate of r²SCAN's own stress is 5% off.", "r2SCAN": 2.19, "PBEsol": 2.07, "RPBE": 2.29, "HSE06": 2.48}, {"member": "zinc-blende InP", "r2SCAN": 5.41, "PBEsol": 4.65, "RPBE": 4.99, "HSE06": 6.0}, {"member": "zinc-blende InAs", "note": "HSE06's estimate is rough, since on its coarser k-mesh the same estimate of r²SCAN's own stress is 5% off.", "r2SCAN": 4.4, "PBEsol": 3.67, "RPBE": 3.89, "HSE06": 4.95}, {"member": "zinc-blende InSb", "r2SCAN": 3.24, "PBEsol": 2.67, "RPBE": 2.86, "HSE06": 3.66}], "agreement": {"margin": 0.2, "all methods": {"on_each_member's_sign": {"agree": 24, "disagree": 0}, "on_each_pair's_order": {"agree": 254, "disagree": 5, "too_close_to_tell": 17}}, "PBEsol against r2SCAN": {"on_each_member's_sign": {"agree": 24, "disagree": 0}, "on_each_pair's_order": {"agree": 260, "disagree": 2, "too_close_to_tell": 14}, "mean_difference": -1.39, "mean_absolute_difference_as_percent_of_the_mean_size": 11.4, "mean_absolute_difference_in_changes_between_members_as_percent_of_their_mean_size": 10.8}, "RPBE against r2SCAN": {"on_each_member's_sign": {"agree": 24, "disagree": 0}, "on_each_pair's_order": {"agree": 266, "disagree": 2, "too_close_to_tell": 8}, "mean_difference": -1.24, "mean_absolute_difference_as_percent_of_the_mean_size": 10.7, "mean_absolute_difference_in_changes_between_members_as_percent_of_their_mean_size": 10.9}, "HSE06 against r2SCAN": {"on_each_member's_sign": {"agree": 24, "disagree": 0}, "on_each_pair's_order": {"agree": 264, "disagree": 1, "too_close_to_tell": 11}, "mean_difference": 0.468, "mean_absolute_difference_as_percent_of_the_mean_size": 5.0, "mean_absolute_difference_in_changes_between_members_as_percent_of_their_mean_size": 6.8}}}, {"quantity": "the strain at the peak, in per cent", "methods_and_checks": ["The ideal strength is the first peak of the true stress against the engineering strain, along a path that keeps the cell's periodicity and the symmetry that the load leaves. It is an upper bound for a crystal with no defects, and real ones usually fail far below it. Each functional followed its own path in VASP 6.6.1 (a patched build), but any value of HSE06's is an estimate from a single point. On the cases calculated so far, the main method missed its check against published measurements, most of them taken from abstracts or at second hand: a crystal's lowest limit in shear differed from the stress at an indenter's first pop-in by 38% (1.9 GPa) at the median of 22 crystals, and was the higher in 12, and the order was right in 83% of the pairs whose measurements differ by over 30%."], "members": [{"member": "zinc-blende BeSe", "r2SCAN": 36.8, "PBEsol": 38.5, "RPBE": 35.0}, {"member": "zinc-blende BeTe", "r2SCAN": 38.5, "PBEsol": 38.5, "RPBE": 36.8}, {"member": "zinc-blende BN", "r2SCAN": 28.9, "PBEsol": 31.5, "RPBE": 29.8}, {"member": "zinc-blende BP", "r2SCAN": 31.5, "PBEsol": 35.0, "RPBE": 31.5}, {"member": "zinc-blende BAs", "r2SCAN": 31.5, "PBEsol": 31.5, "RPBE": 28.0}, {"member": "zinc-blende AlN", "r2SCAN": 30.2, "PBEsol": 28.0, "RPBE": 31.5}, {"member": "zinc-blende AlP", "r2SCAN": 35.0, "PBEsol": 28.0, "RPBE": 31.5}, {"member": "zinc-blende AlAs", "r2SCAN": 35.0, "PBEsol": 28.0, "RPBE": 31.5}, {"member": "zinc-blende AlSb", "note": "HSE06's estimate is rough, since on its coarser k-mesh the same estimate of r²SCAN's own stress is 8% off.", "r2SCAN": 31.5, "PBEsol": 24.5, "RPBE": 28.0}, {"member": "zinc-blende SiC", "r2SCAN": 35.0, "PBEsol": 35.0, "RPBE": 35.0}, {"member": "zinc-blende CuI", "note": "The peak is far out, so a distortion that the path forbids may well set in much earlier.", "r2SCAN": 42.0, "PBEsol": 38.5, "RPBE": 29.8}, {"member": "zinc-blende ZnS", "r2SCAN": 38.5, "PBEsol": 38.5, "RPBE": 38.5}, {"member": "zinc-blende ZnSe", "r2SCAN": 38.5, "PBEsol": 38.5, "RPBE": 38.5}, {"member": "zinc-blende ZnTe", "note": "The peak is far out, so a distortion that the path forbids may well set in much earlier.", "r2SCAN": 42.0, "PBEsol": 35.0, "RPBE": 38.5}, {"member": "zinc-blende GaN", "r2SCAN": 36.5, "PBEsol": 35.0, "RPBE": 37.0}, {"member": "zinc-blende GaP", "note": "HSE06's estimate is rough, since on its coarser k-mesh the same estimate of r²SCAN's own stress is 7% off.", "r2SCAN": 31.5, "PBEsol": 28.0, "RPBE": 31.5}, {"member": "zinc-blende GaAs", "note": "HSE06's estimate is rough, since on its coarser k-mesh the same estimate of r²SCAN's own stress is 10% off.", "r2SCAN": 31.5, "PBEsol": 28.0, "RPBE": 29.9}, {"member": "zinc-blende GaSb", "note": "HSE06's estimate is rough, since on its coarser k-mesh the same estimate of r²SCAN's own stress is 16% off.", "r2SCAN": 28.0, "PBEsol": 24.5, "RPBE": 28.0}, {"member": "zinc-blende CdS", "r2SCAN": 35.0, "PBEsol": 31.5, "RPBE": 35.0}, {"member": "zinc-blende CdSe", "r2SCAN": 35.0, "PBEsol": 31.5, "RPBE": 36.9}, {"member": "zinc-blende CdTe", "note": "HSE06's estimate is rough, since on its coarser k-mesh the same estimate of r²SCAN's own stress is 5% off.", "r2SCAN": 38.5, "PBEsol": 35.0, "RPBE": 38.5}, {"member": "zinc-blende InP", "r2SCAN": 31.5, "PBEsol": 28.0, "RPBE": 33.4}, {"member": "zinc-blende InAs", "note": "HSE06's estimate is rough, since on its coarser k-mesh the same estimate of r²SCAN's own stress is 5% off.", "r2SCAN": 31.5, "PBEsol": 28.0, "RPBE": 33.3}, {"member": "zinc-blende InSb", "r2SCAN": 28.0, "PBEsol": 24.5, "RPBE": 30.0}], "agreement": {"margin": 2.0, "all methods": {"on_each_member's_sign": {"agree": 24, "disagree": 0}, "on_each_pair's_order": {"agree": 121, "disagree": 34, "too_close_to_tell": 121}}, "PBEsol against r2SCAN": {"on_each_member's_sign": {"agree": 24, "disagree": 0}, "on_each_pair's_order": {"agree": 162, "disagree": 17, "too_close_to_tell": 97}, "mean_difference": -2.45, "mean_absolute_difference_as_percent_of_the_mean_size": 9.1, "mean_absolute_difference_in_changes_between_members_as_percent_of_their_mean_size": 70.9}, "RPBE against r2SCAN": {"on_each_member's_sign": {"agree": 24, "disagree": 0}, "on_each_pair's_order": {"agree": 138, "disagree": 11, "too_close_to_tell": 127}, "mean_difference": -1.02, "mean_absolute_difference_as_percent_of_the_mean_size": 5.5, "mean_absolute_difference_in_changes_between_members_as_percent_of_their_mean_size": 63.0}}}]}